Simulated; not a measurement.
{"material": "Fm-3m CoSi₂(111) on R-3c NaNO₃(0001)", "family": "metals on semiconductors and insulators", "design": {"substrate": "NaNO3", "film": "CoSi2", "fit": 1}, "method": "One abrupt interface between two stoichiometric slabs in vacuum, at 0 K, with the film strained to the substrate. Indices are on the axes of each space group's standard setting. Each crystal was relaxed beforehand in r²SCAN+rVV10 in VASP. The learned potential PET-MAD ranked its faces and endings, and with D3 chose the arrangement, and but for magnetic metals and some other magnets set the film's thinning and inner displacements and each slab's far face, which DFT holds as they are. r²SCAN+rVV10 in our DFT code (PAW, 480 eV, dipole correction) relaxed up to 6 Å on each side of the interface, and the same atoms of each slab alone, for up to three pairs of endings. The values are those of the pair with the highest work of separation less the cost of its two cuts, which is the potential's less what the bare slabs gain in DFT. Band edges are those of the unstrained bulk crystals in HSE06, plus any spin–orbit shift from r²SCAN in VASP, lined up by the atoms' potentials in each slab's middle, and followed to the interface along any field there.", "check_against_measurements": {"summary": "The barriers were compared with published measurements on 249 pairs, whatever face was measured and with a pair's two barriers related by its measured gap, and were 0.45 eV off for electrons and 0.53 for holes (root mean square), with the largest misses on wide gaps. Their differences between two substrates under one metal beat predicting none, though for electrons only narrowly without the gaps of over 5 eV, but those between two metals on one substrate didn't: they were 0.44 eV off against 0.38, though 70% of those measured at 0.2 eV or more had the right sign. The works were compared with those of 62 pairs, mostly from liquid drops on ceramics or glass and then raised by 28% (the median by which the solid metals' calculated surface energies exceed their liquids' measured surface tensions), and were 0.76 J/m² too high on average, most of all on nitrides, SiC and diamond, and their differences were worse than predicting none (1.04 against 0.54 J/m²). The dipole is unchecked. Where two metals' barriers were calculated to differ by 0.65 eV or more, the measured difference was typically a third of that, so a ranking of metals is the calculation's, and may not hold in real contacts. The 25 electron barriers that were calculated at 0.6 eV or less, with 1.5 eV or more for holes, were 0.5 eV too low on average. About a fifth of the library was added after this comparison: most of its magnets, ordered alloys and semimetals, every crystal of over 24 atoms, and those with Pr, Nd or a noble gas. Eleven electron barriers with those metals, seven of them Cr's, were then 0.77 eV off, or 0.43 without Cr on BN, which was 2.2 eV too low. Three more were stopped unfinished.", "properties": {"electron barrier": {"bar": "missed, with an error in a change of substrate of 0.63 eV, against a bar of 0.40 and 1.31 for predicting no change", "least_change_taken_as_resolved": "0.65 eV"}, "hole barrier": {"bar": "missed, with an error in a change of substrate of 0.80 eV, against a bar of 0.40 and 1.71 for predicting no change", "least_change_taken_as_resolved": "0.8 eV"}}, "failed": {"a barrier's change between two metals on one substrate": "an error of 0.44 eV, against a bar of 0.40 and 0.38 for predicting no change", "work of separation": "an error in a change of 1.04 J/m², against a bar of 0.45 and 0.54 for predicting no change"}}, "known_limit": "Against measurements of liquid metals on crystals with a gap, this method's works of separation did worse than predicting no change. They are those of ideal, clean faces, and can be many times the measured ones, above all on diamond, SiC and nitrides. Our DFT code often warns that a k-mesh, which is shifted off Γ, lacks the crystal's symmetry. For 107 bulk crystals with that warning, the HSE06 gaps were within 0.1 eV of VASP's. Its effect on the slabs is untested.", "warnings": ["Nothing tests how far the two crystals would react in time, or whether this interface could be grown. Other faces, endings or oxygen contents can give very different values."], "caution": "Some of these results are doubtful; see the notes after them.", "substrate": {"formula": "NaNO3", "space_group": "R-3c", "lattice_lengths_A": [5.034, 5.034, 15.959], "face": "(0001)", "cells_in_the_ending": 2, "outer_planes_before_relaxing": "NO₃, Na₂ at 1.3 Å, N₂O₆ at 2.7 Å", "on_the_relaxed_bare_face": "each element's outermost atom lies at a depth of 0.0 Å for O, 0.1 Å for N and 1.1 Å for Na", "hse06_gap_eV": 5.13, "r2scan_rvv10_gap_without_spin_orbit_coupling_eV": 3.61, "spin_orbit_coupling_included": false, "bare_ionisation_energy_eV": 8.1, "bare_electron_affinity_eV": 2.97}, "film": {"formula": "CoSi2", "space_group": "Fm-3m", "lattice_lengths_A": [5.308, 5.308, 5.308], "face": "(111)", "cells_in_the_ending": 1, "outer_planes_before_relaxing": "Si, Co at 0.8 Å, Si at 1.5 Å", "on_the_relaxed_bare_face": "each element's outermost atom lies at a depth of 0.0 Å for Si and 0.6 Å for Co", "note": "The lattice lengths are the unstrained crystal's, and the bare levels the strained film's.", "bare_work_function_eV": 5.19}, "fit": "7 cells of CoSi₂(111) on 4 of NaNO₃(0001), with [12-3] along [1-210], in 87.8 Å² and 224 atoms; the film is strained by +1.4% and +1.4% in the plane and −0.8% along its normal", "values": {"electron_barrier_eV": 1.55, "hole_barrier_eV": 3.58, "work_of_separation_J_per_m2": 1.01, "shortest_distance_across_A": 1.59, "interface_dipole_eV": 0.66}, "standard_errors": {}, "definitions": {"electron_barrier_eV": "The substrate's conduction edge less the Fermi level.", "hole_barrier_eV": "The Fermi level less the substrate's valence edge.", "work_of_separation_J_per_m2": "The energy to part the interface into two relaxed slabs, with the film still strained.", "shortest_distance_across_A": "The shortest distance between an atom of the substrate and one of the film.", "interface_dipole_eV": "How far joining raises the film's levels against the substrate's, from where a common vacuum level puts them."}, "search": ["the learned potential PET-MAD, with D3's dispersion, relaxed 32 placings, and has a work of separation of 1.07 J/m² for this one", "NaNO₃(0001) is made neutral by a partly filled outer plane, and ends, before relaxing and in 2 cells of its face, in NO₃, Na₂ at 1.3 Å, N₂O₆ at 2.7 Å", "CoSi₂ ends, before relaxing and in one cell of its face, in Si, Co at 0.8 Å, Si at 1.5 Å"], "other_endings": [], "bonding": "shortest distance across 1.59 Å (Si–O, the film's atom first); contacts within 1.17 times their covalent radii and 0.7 Å of both atoms' shortest: Si–O 5.7 per nm² at 1.59–1.77 Å, Co–O 1.1 per nm² at 1.97 Å", "structure": {"cell_A": [[-10.069, 0.0, 0.0], [5.034, -8.72, 0.0], [0.0, 0.0, 44.8]], "symbols": "N O O O Na Na N O O O N O O O Na Na N O O O N O O O Na Na N O O O N O O O Na Na N O O O N O O O Na Na N O O O N O O O Na Na N O O O N O O O Na Na N O O O N O O O Na Na N O O O N O O O Na Na N O O O N O O O Na Na N O O O N O O O Na Na N O O O N O O O Na Na N O O O N O O O Na Na N O O O N O O O Na Na N O O O Si Co Si Si Co Si Si Co Si Si Co Si Si Co Si Si Co Si Si Co Si Si Co Si Si Co Si Si Co Si Si Co Si Si Co Si Si Co Si Si Co Si Si Co Si Si Co Si Si Co Si Si Co Si Si Co Si Si Co Si Si Co Si Si Co Si Si Co Si Si Co Si Si Co Si Si Co Si Si Co Si Si Co Si", "substrate_atoms": 140, "positions_from_the_learned_potential_A": [[-2.51, -7.43, 7.02], [-5.36, -4.28, 6.99], [-3.82, -2.75, 6.95], [-3.4, -6.56, 7.14], [-2.73, -4.52, 8.03], [-7.33, -4.16, 8.23], [-5.05, -5.8, 9.67], [-4.44, -4.71, 9.7], [-6.3, -5.82, 9.51], [-4.43, -6.87, 9.8], [0.0, -5.78, 9.35], [0.63, -4.7, 9.18], [-1.23, -5.75, 9.53], [-1.9, -2.51, 9.34], [-0.04, -2.96, 10.79], [-2.46, -7.2, 10.98], [-2.49, -4.35, 12.28], [-3.13, -5.42, 12.33], [-1.24, -4.37, 12.24], [-3.09, -3.26, 12.26], [2.49, -4.37, 12.22], [-0.65, -1.09, 12.15], [-6.33, -4.36, 12.25], [1.85, -3.29, 12.27], [-0.0, -5.81, 13.62], [-5.03, -5.81, 13.62], [-2.52, -7.27, 14.95], [-1.89, -6.18, 14.95], [-3.78, -7.27, 14.95], [-4.41, -4.0, 14.95], [-0.0, -2.91, 14.95], [0.63, -1.82, 14.95], [-1.26, -2.91, 14.95], [0.63, -4.0, 14.95], [2.52, -4.36, 16.28], [-2.52, -4.36, 16.28], [-0.0, -5.81, 17.61], [-3.15, -2.54, 17.61], [-1.26, -1.45, 17.61], [-0.63, -4.72, 17.61], [-5.03, -5.81, 17.61], [-5.66, -6.9, 17.61], [-3.78, -5.81, 17.61], [-5.66, -4.72, 17.61], [-0.0, -2.91, 18.94], [-2.52, -7.27, 18.94], [-2.47, -4.35, 20.34], [-1.83, -3.28, 20.44], [-3.72, -4.32, 20.32], [-1.87, -5.44, 20.28], [2.44, -4.34, 20.3], [-4.39, -7.62, 20.29], [1.19, -4.31, 20.34], [0.61, -1.06, 20.31], [-5.15, -5.75, 21.49], [-0.01, -5.86, 21.66], [0.16, -3.04, 23.08], [-0.45, -4.14, 23.19], [1.39, -3.04, 22.94], [-0.49, -1.97, 23.12], [-2.68, -7.29, 22.93], [-5.55, -3.9, 23.02], [-3.77, -2.67, 23.16], [-3.25, -6.21, 22.66], [-7.16, -4.88, 24.46], [-2.55, -4.38, 23.83], [-4.03, -5.86, 25.25], [-3.76, -4.73, 25.9], [3.73, -6.64, 25.86], [-3.48, -6.93, 25.7], [-5.03, -3.07, 7.02], [-2.84, -8.64, 6.99], [-1.31, -7.1, 6.95], [-5.92, -2.2, 7.14], [-5.25, -0.16, 8.03], [-4.81, -8.52, 8.23], [-7.57, -1.44, 9.67], [-6.96, -0.35, 9.7], [-8.81, -1.46, 9.51], [-6.95, -2.51, 9.8], [-2.52, -1.42, 9.35], [-1.89, -0.34, 9.18], [-3.75, -1.39, 9.53], [0.61, -6.87, 9.34], [2.48, -7.32, 10.79], [-4.98, -2.84, 10.98], [0.03, -8.71, 12.28], [-5.65, -1.06, 12.33], [-3.75, -0.01, 12.24], [-0.57, -7.62, 12.26], [-0.03, -0.01, 12.22], [1.87, -5.45, 12.15], [-3.81, -8.72, 12.25], [4.37, -7.65, 12.27], [-2.52, -1.45, 13.62], [-7.55, -1.45, 13.62], [-5.03, -2.91, 14.95], [-4.41, -1.82, 14.95], [-6.29, -2.91, 14.95], [-1.89, -8.36, 14.95], [2.52, -7.27, 14.95], [3.15, -6.18, 14.95], [1.26, -7.27, 14.95], [3.15, -8.36, 14.95], [-0.0, -0.0, 16.28], [-5.03, -0.0, 16.28], [-2.52, -1.45, 17.61], [-0.63, -6.9, 17.61], [1.26, -5.81, 17.61], [-3.15, -0.36, 17.61], [-7.55, -1.45, 17.61], [-8.18, -2.54, 17.61], [-6.29, -1.45, 17.61], [-8.18, -0.36, 17.61], [2.52, -7.27, 18.94], [-5.03, -2.91, 18.94], [-4.98, -0.04, 20.43], [0.75, -7.73, 20.54], [-1.19, -8.68, 20.37], [-4.43, -1.17, 20.42], [-5.03, -8.7, 20.32], [-6.96, -3.29, 20.29], [3.79, -8.68, 20.37], [3.03, -5.45, 20.3], [-7.56, -1.45, 21.62], [-2.44, -1.41, 21.7], [2.32, -7.35, 23.38], [2.26, -8.59, 23.57], [3.4, -6.84, 23.0], [1.33, -6.63, 23.59], [-5.02, -2.77, 23.09], [-3.34, -8.35, 23.01], [-1.44, -7.29, 23.11], [-5.72, -1.73, 23.11], [4.66, -8.3, 24.39], [-0.19, -8.59, 24.54], [-7.81, -1.63, 25.03], [-6.86, -0.04, 26.42], [-8.92, -1.61, 25.26], [-6.98, -3.08, 25.86], [-4.85, -2.62, 37.85], [-6.29, -0.96, 37.25], [-4.13, -0.54, 36.51], [-6.29, -0.96, 34.96], [-4.13, -0.55, 34.21], [-4.85, -2.62, 33.48], [-4.12, -0.56, 31.92], [-4.85, -2.63, 31.16], [-6.28, -0.95, 30.38], [-4.88, -2.55, 28.86], [-6.24, -0.9, 28.07], [-4.06, -0.51, 27.59], [-1.97, -0.13, 37.85], [1.62, -7.19, 37.25], [3.78, -6.77, 36.51], [1.62, -7.19, 34.96], [3.78, -6.78, 34.21], [-1.97, -0.13, 33.48], [3.78, -6.78, 31.93], [-1.96, -0.13, 31.18], [1.63, -7.19, 30.46], [-1.95, -0.1, 28.89], [1.6, -7.18, 28.2], [3.76, -6.74, 27.44], [-1.26, -3.87, 37.85], [-2.69, -2.2, 37.25], [-0.54, -1.79, 36.51], [-2.69, -2.21, 34.96], [-0.54, -1.79, 34.21], [-1.25, -3.87, 33.48], [-0.52, -1.78, 31.92], [-1.26, -3.86, 31.21], [-2.69, -2.21, 30.44], [-1.25, -3.84, 28.92], [-2.7, -2.2, 28.16], [-0.55, -1.76, 27.62], [-4.13, -6.36, 37.85], [-5.57, -4.69, 37.25], [-3.41, -4.28, 36.51], [-5.57, -4.7, 34.96], [-3.41, -4.28, 34.21], [-4.13, -6.36, 33.48], [-3.41, -4.27, 31.93], [-4.13, -6.37, 31.19], [-5.58, -4.71, 30.53], [-4.17, -6.33, 28.93], [-5.59, -4.65, 28.33], [-3.42, -4.31, 27.61], [-8.45, -1.38, 37.85], [-4.85, -8.43, 37.25], [-2.69, -8.02, 36.51], [-4.85, -8.44, 34.96], [-2.69, -8.02, 34.21], [-8.44, -1.38, 33.48], [-2.69, -8.03, 31.92], [-8.43, -1.38, 31.16], [-4.84, -8.43, 30.44], [-8.42, -1.34, 28.86], [-4.81, -8.42, 28.18], [-2.8, -7.73, 27.24], [2.34, -5.11, 37.85], [0.9, -3.45, 37.25], [-7.01, -3.04, 36.51], [0.91, -3.46, 34.96], [-7.01, -3.04, 34.21], [2.34, -5.12, 33.48], [-7.0, -3.03, 31.92], [2.33, -5.12, 31.18], [0.91, -3.45, 30.46], [2.32, -5.1, 28.88], [0.87, -3.43, 28.21], [-7.02, -3.03, 27.48], [-0.54, -7.6, 37.85], [-1.98, -5.94, 37.25], [0.18, -5.53, 36.51], [-1.97, -5.95, 34.96], [0.18, -5.53, 34.21], [-0.53, -7.61, 33.48], [0.18, -5.53, 31.93], [-0.53, -7.62, 31.21], [-1.97, -5.95, 30.51], [-0.55, -7.57, 28.94], [-1.96, -5.91, 28.29], [0.16, -5.51, 27.61]], "relaxed_positions_A": [[-2.51, -7.43, 7.02], [-5.36, -4.28, 6.99], [-3.82, -2.75, 6.95], [-3.4, -6.56, 7.14], [-2.73, -4.52, 8.03], [-7.33, -4.16, 8.23], [-5.05, -5.8, 9.67], [-4.44, -4.71, 9.7], [-6.3, -5.82, 9.51], [-4.43, -6.87, 9.8], [0.0, -5.78, 9.35], [0.63, -4.7, 9.18], [-1.23, -5.75, 9.53], [-1.9, -2.51, 9.34], [-0.04, -2.96, 10.79], [-2.46, -7.2, 10.98], [-2.49, -4.35, 12.28], [-3.13, -5.42, 12.33], [-1.24, -4.37, 12.24], [-3.09, -3.26, 12.26], [2.49, -4.37, 12.22], [-0.65, -1.09, 12.15], [-6.33, -4.36, 12.25], [1.85, -3.29, 12.27], [0.0, -5.81, 13.62], [-5.03, -5.81, 13.62], [-2.52, -7.27, 14.95], [-1.89, -6.18, 14.95], [-3.78, -7.27, 14.95], [-4.41, -4.0, 14.95], [0.0, -2.91, 14.95], [0.63, -1.82, 14.95], [-1.26, -2.91, 14.95], [0.63, -4.0, 14.95], [2.52, -4.36, 16.28], [-2.52, -4.36, 16.28], [0.0, -5.81, 17.61], [-3.15, -2.54, 17.61], [-1.26, -1.45, 17.61], [-0.63, -4.72, 17.61], [-5.03, -5.81, 17.61], [-5.66, -6.9, 17.61], [-3.78, -5.81, 17.61], [-5.66, -4.72, 17.61], [0.0, -2.91, 18.94], [-2.52, -7.27, 18.94], [-2.49, -4.31, 20.28], [-1.89, -3.21, 20.36], [-3.74, -4.34, 20.3], [-1.83, -5.37, 20.18], [2.47, -4.37, 20.27], [-4.43, -7.62, 20.24], [1.22, -4.38, 20.25], [0.61, -1.07, 20.27], [-5.09, -5.82, 21.58], [-0.03, -5.79, 21.72], [0.01, -2.89, 22.96], [-0.64, -3.97, 23.05], [1.22, -2.93, 22.74], [-0.6, -1.8, 23.11], [-2.55, -7.25, 22.89], [-5.61, -3.94, 22.91], [-3.81, -2.75, 23.12], [-3.05, -6.14, 22.61], [-6.78, -5.02, 24.64], [-2.56, -4.34, 24.1], [-4.05, -5.81, 25.18], [-4.12, -4.75, 26.07], [3.53, -6.88, 25.91], [-3.52, -6.95, 25.64], [-5.03, -3.07, 7.02], [-2.84, -8.64, 6.99], [-1.31, -7.1, 6.95], [-5.92, -2.2, 7.14], [-5.25, -0.16, 8.03], [-4.81, -8.52, 8.23], [-7.57, -1.44, 9.67], [-6.96, -0.35, 9.7], [-8.81, -1.46, 9.51], [-6.95, -2.51, 9.8], [-2.52, -1.42, 9.35], [-1.89, -0.34, 9.18], [-3.75, -1.39, 9.53], [0.61, -6.87, 9.34], [2.48, -7.32, 10.79], [-4.98, -2.84, 10.98], [0.03, -8.71, 12.28], [-5.65, -1.06, 12.33], [-3.75, -0.01, 12.24], [-0.57, -7.62, 12.26], [-0.03, -0.01, 12.22], [1.87, -5.45, 12.15], [-3.81, -8.72, 12.25], [4.37, -7.65, 12.27], [-2.52, -1.45, 13.62], [-7.55, -1.45, 13.62], [-5.03, -2.91, 14.95], [-4.41, -1.82, 14.95], [-6.29, -2.91, 14.95], [-1.89, -8.36, 14.95], [2.52, -7.27, 14.95], [3.15, -6.18, 14.95], [1.26, -7.27, 14.95], [3.15, -8.36, 14.95], [0.0, 0.0, 16.28], [-5.03, 0.0, 16.28], [-2.52, -1.45, 17.61], [-0.63, -6.9, 17.61], [1.26, -5.81, 17.61], [-3.15, -0.36, 17.61], [-7.55, -1.45, 17.61], [-8.18, -2.54, 17.61], [-6.29, -1.45, 17.61], [-8.18, -0.36, 17.61], [2.52, -7.27, 18.94], [-5.03, -2.91, 18.94], [-5.01, 0.01, 20.38], [0.7, -7.66, 20.45], [-1.22, -8.66, 20.34], [-4.43, -1.1, 20.35], [-5.05, -8.71, 20.27], [-6.99, -3.28, 20.24], [3.76, -8.7, 20.3], [3.1, -5.44, 20.31], [-7.58, -1.42, 21.6], [-2.5, -1.36, 21.74], [2.34, -7.27, 23.21], [1.83, -8.41, 23.35], [3.57, -7.16, 22.96], [1.64, -6.24, 23.33], [-5.05, -2.82, 22.99], [-3.27, -8.28, 22.94], [-1.32, -7.33, 23.1], [-5.73, -1.77, 22.96], [4.79, -8.34, 24.54], [-0.33, -8.79, 24.6], [-7.68, -1.62, 25.01], [-6.88, -0.06, 26.42], [-8.81, -1.65, 25.15], [-6.87, -3.06, 25.82], [-4.82, -2.67, 37.83], [-6.26, -1.01, 37.23], [-4.1, -0.59, 36.49], [-6.25, -1.01, 34.93], [-4.1, -0.6, 34.19], [-4.82, -2.67, 33.45], [-4.11, -0.62, 31.87], [-4.83, -2.69, 31.12], [-6.25, -1.02, 30.37], [-4.87, -2.64, 28.82], [-6.22, -0.95, 28.05], [-4.02, -0.61, 27.6], [-1.94, -0.18, 37.83], [1.65, -7.23, 37.23], [3.81, -6.82, 36.49], [1.66, -7.24, 34.93], [3.81, -6.82, 34.19], [-1.94, -0.18, 33.45], [3.81, -6.83, 31.89], [-1.95, -0.18, 31.15], [1.66, -7.25, 30.44], [-1.92, -0.17, 28.87], [1.62, -7.25, 28.17], [3.79, -6.86, 27.47], [-1.22, -3.92, 37.83], [-2.66, -2.25, 37.23], [-0.5, -1.84, 36.49], [-2.66, -2.26, 34.93], [-0.5, -1.84, 34.19], [-1.22, -3.92, 33.45], [-0.5, -1.82, 31.88], [-1.22, -3.91, 31.18], [-2.66, -2.27, 30.43], [-1.2, -3.9, 28.91], [-2.67, -2.29, 28.13], [-0.51, -1.83, 27.62], [-4.1, -6.41, 37.83], [-5.54, -4.74, 37.23], [-3.38, -4.33, 36.49], [-5.54, -4.75, 34.93], [-3.38, -4.33, 34.19], [-4.1, -6.41, 33.45], [-3.39, -4.33, 31.9], [-4.1, -6.42, 31.16], [-5.55, -4.77, 30.44], [-4.11, -6.4, 28.9], [-5.55, -4.76, 28.18], [-3.33, -4.4, 27.59], [-8.42, -1.42, 37.83], [-4.82, -8.48, 37.23], [-2.66, -8.07, 36.49], [-4.82, -8.49, 34.93], [-2.66, -8.07, 34.19], [-8.41, -1.43, 33.45], [-2.65, -8.08, 31.9], [-8.41, -1.42, 31.13], [-4.82, -8.48, 30.44], [-8.38, -1.4, 28.83], [-4.78, -8.48, 28.17], [-2.86, -7.69, 27.11], [2.37, -5.16, 37.83], [0.93, -3.5, 37.23], [-6.98, -3.08, 36.49], [0.94, -3.5, 34.93], [-6.98, -3.09, 34.19], [2.38, -5.16, 33.45], [-6.98, -3.08, 31.88], [2.37, -5.17, 31.14], [0.94, -3.5, 30.47], [2.37, -5.17, 28.83], [0.93, -3.48, 28.22], [-7.0, -3.1, 27.46], [-0.5, -7.65, 37.83], [-1.94, -5.99, 37.23], [0.22, -5.58, 36.49], [-1.94, -6.0, 34.93], [0.22, -5.58, 34.19], [-0.5, -7.66, 33.45], [0.22, -5.59, 31.89], [-0.5, -7.68, 31.17], [-1.94, -5.99, 30.5], [-0.51, -7.63, 28.91], [-1.91, -5.98, 28.25], [0.19, -5.55, 27.6]], "largest_force_eV_per_A": 0.175}, "notes_on_the_results": {"warnings": ["NaNO₃'s bare levels, and so the dipole, are those of its partly filled plane, and may be far from a real surface's. So may the line-up, where the crystals hardly bond.", "The crystals have begun to react or mix, and the values include that. These atoms have lost at least half of their shortest bonds to their own crystal, and are bonded to the other: 3 O of NaNO₃ (from N to Si)."]}, "run_times": ["structure search with the learned potential PET-MAD and D3 (224 atoms): 1,260 s on 16 vCPUs (AMD EPYC).", "r²SCAN+rVV10 potentials and edges of a bulk crystal in our DFT code (10 atoms): 6 s on 16 vCPUs (AMD EPYC).", "HSE06 band edges of a bulk crystal in our DFT code (10 atoms): 7 s on 16 vCPUs (AMD EPYC).", "r²SCAN+rVV10 relaxation of a slab in our DFT code, 3 runs (84 to 224 atoms): 76 to 1,381 s each on 16 vCPUs (AMD EPYC, Intel Xeon).", "r²SCAN+rVV10 single point of a slab in our DFT code, 3 runs (84 to 224 atoms): 146 to 567 s each on 16 vCPUs (AMD EPYC, Intel Xeon)."]}